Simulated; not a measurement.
{"film": "amorphous Ga–Zn oxide (Ga:Zn = 1:1)", "defect": "an added H₂ molecule", "series": "H₂ molecules in amorphous Ga–Zn oxide (Ga:Zn = 1:1), from site to site", "method": "Plane-wave PAW DFT in our DFT code, at the one k-point (¼, ¼, ¼) and at the film's own fixed lattice. r²SCAN found the structures, with the middle of a smooth cutoff at 330 eV in the searches and then at 540 eV. HSE06, DD-PBE0 and HISS are single points at those structures, at 510 eV. DD-PBE0 has 1/ε∞ = 0.306 of exact exchange, by the film's calculated ε∞, and HISS is a double range-separated hybrid. An even number of electrons was relaxed without spin, and then tested for a lower magnetic state in r²SCAN, but in the hybrids only at saddles with a narrow gap. \"HSE06, relaxed\" is no single point, but has each structure converged again in HSE06. At each charge DFT relaxed starting structures about the site, and for a full shell that stayed there a learned potential proposed more. The lowest form at the site was taken, which needn't be the lowest in the cell. Where hops were searched, it then settled, step by step, into any lower minimum that it reaches with its electrons kept, either over less than 0.2 eV or, if that minimum is no hop away, by a way no higher than its lowest hop. Values are for the settled form unless they say otherwise. Only intact H₂ was searched, and a split pair may lie lower. Its turning is treated as a harmonic vibration, which is crude in a wide void. A hop moves an O or H by over 1.5 Å to another site, or changes what an H is bonded to. It keeps any trapped electrons at every minimum and saddle on its way, and in r²SCAN has a barrier back of at least 0.15 eV. Its barrier is r²SCAN's highest saddle over the start, with no zero-point energy or correction for images. Where it has several, those within 0.1 eV of that one were tested too, and some lower ones, as where its prefactor is large. Its rate adds the waiting time over any of them that lengthens the wait by a quarter or more in some method. An untested one may still be the slowest. A rate is along that one way, and counts no time in any minimum but the start. A hop's end may fall further. A single hop may be undone, so these aren't the activation energies of diffusion. Climbing-image nudged elastic bands (NEBs) ran towards the likeliest neighbouring minima. A saddle was sought at each hump, and any that converged was relaxed down both sides, until saddles, or NEBs with no hump, joined the two ends, or a few rounds had run. The lowest hops found are given, with each sort of end in turn. Rates are from harmonic transition-state theory with quantum modes and no thermal expansion, times Skodje and Truhlar's tunnelling factor for a parabolic barrier. A prefactor is one saddle's rate divided by exp(−barrier/kT), so it includes the zero-point energy, which the barrier leaves out. Every method's rate has r²SCAN's prefactor, in which any other mode within 15 cm⁻¹ of zero counts as 15. The modes are the whole cell's, at the lower cutoff. Structures and charges are r²SCAN's. In, Ga and Zn count as bonded to O within 2.65, 2.35 and 2.5 Å, and to H within 2.45, 2.2 and 2.25. A bond to O is broken or made if it passes that by 0.15 Å on both sides. Coordinates are in Å from the O, the vacant site, the H or the middle of two H.", "film's_making": "The film is modelled by 8 cubic, periodic and stoichiometric cells of 162 atoms, with no surface and no hydrogen of their own. A learned potential cooled each from a melt, at 10 K/ps from 1,900 to 700 K, at no pressure. r²SCAN relaxed the cells to zero pressure, though a cube keeps a shear stress of about 1 GPa, and aged them: it put a vacancy (neutral, and +2) or a proton at each O, or a hydride beside each metal atom, relaxed, undid that and relaxed again, and kept any form that was over 0.04 eV lower with no O–O or metal–metal bond. A wider search can still find lower ones. A sputtered or ALD film isn't made so, and its structure may differ.", "known_errors": "At 34 sites r²SCAN's search was repeated with twice the effort and another seed. Of their 50 lowest barriers, 37 stayed within 0.05 eV. The rest moved by a median of 24%, and three several-fold, mostly as the defect began in another form. At the full cutoff and with opposite finite differences, 12 hops' r²SCAN prefactors moved by 0.08 of a decade (root mean square; 20%), but the harmonic approximation itself wasn't tested. Converged again in cells eight times as large, in r²SCAN at the lower cutoff, 61 barriers moved by 0.10 eV (root mean square; 12% of their mean), and most where the defect rearranges the film widely. Nine more had saddles whose filled level lay over r²SCAN's conduction edge or within 0.3 eV of it, and at least four of those ionised. Even with their electrons kept at the defect, the nine fell by 25% on average (17% in HSE06 at those structures), and two by over 75%. At the same structures, 31 r²SCAN barriers differed in VASP by 0.05 eV (root mean square; 6%). Against the RPA at the same structures, 36 barriers of defects with H were on average 12% lower in r²SCAN, and 7 to 8% in HSE06 and DD-PBE0, while HISS's scattered by 12%. For 24 of bare vacancies, the root mean square difference was 5% in HSE06 and DD-PBE0, 10% in r²SCAN and 14% in HISS.", "lab_check": "We found no measured barrier or rate that is known to be this defect's, so these values are unchecked. Models of films' anneals and transistors' drift that were built on like calculations have missed their tests against measurements.", "cell": {"atoms": "Ga36 Zn36 O90", "side_Å": 12.7, "film's_density_g/cm³": 5.17}, "site": "cell 5, site 101, an O that was chosen beside its cell's widest void", "charges": [{"charge": "0", "start": {"hydrogen_is": "H₂", "hydrogen": [{"nearest_O_Å": 2.297, "other_H_Å": 0.753, "Bader_charge_e": -0.06}, {"nearest_O_Å": 2.152, "other_H_Å": 0.753, "Bader_charge_e": 0.05}]}, "search": "33 relaxations at neighbouring places, 29 NEBs and 28 saddles", "hops": [{"hop": "from H₂ to one H on metal and a hydroxyl", "saddles_on_the_way": 1, "H_moves_Å": [0.54, 1.14], "film's_change": {"furthest_move": "Zn by 0.92 Å", "move_over_0.5_Å": "1 Zn and 1 O", "bonds_broken": "1 Zn–O"}, "saddle": {"its_unstable_mode_moves_most": "H", "hydrogen": [{"nearest_O_Å": 2.241, "its_metals": "Zn at 1.72 Å (3 O)", "other_H_Å": 0.923, "Bader_charge_e": -0.38}, {"nearest_O_Å": 1.333, "next_O_Å": 2.95, "between_those_O_Å": 3.7, "nearest_O's_metals": "Ga at 1.89 Å (4 O), Zn at 2.01 Å (3 O), Zn at 2.05 Å (4 O)", "other_H_Å": 0.923, "Bader_charge_e": 0.39}], "atoms_within_3.5_Å_of_the_moving_H_xyz": "H 0.00 0.00 0.00; H 0.12 0.77 0.49; O -0.48 -1.04 -0.68; Zn 1.33 1.05 1.68; Zn -2.14 -0.03 -1.15; Ga -0.26 -2.50 0.51; O 2.36 -0.61 1.66; O -1.96 1.85 -1.21; O -2.40 -0.81 1.82; Zn -0.18 -1.76 -2.58; O 0.04 -2.23 2.33; Ga -1.80 2.89 0.31; O 3.21 0.49 -1.19", "imaginary_wavenumber_cm⁻¹": 492}, "end": {"hydrogen_is": "one H on metal and a hydroxyl", "hydrogen": [{"nearest_O_Å": 2.385, "its_metals": "Zn at 1.59 Å (3 O)", "other_H_Å": 1.457, "Bader_charge_e": -0.45}, {"nearest_O_Å": 1.003, "next_O_Å": 3.02, "between_those_O_Å": 3.33, "nearest_O's_metals": "Ga at 1.94 Å (4 O), Zn at 2.13 Å (3 O), Zn at 2.14 Å (4 O)", "other_H_Å": 1.457, "Bader_charge_e": 0.58}]}, "end_over_the_start_eV": {"r²SCAN": 0.23, "HSE06": 0.2, "DD-PBE0": 0.21, "HISS": 0.23, "HSE06, relaxed": 0.2}, "barrier_eV": {"r²SCAN": 0.44, "HSE06": 0.45, "DD-PBE0": 0.48, "HISS": 0.51, "HSE06, relaxed": 0.45}, "barrier's_range_across_methods": {"eV": 0.07, "percent_of_their_mean": 15}, "zero-point_change_eV": -0.02, "rates": {"100 °C": {"prefactor_THz": 2.5, "log10_of_the_rate_per_second": {"r²SCAN": 6.5, "HSE06": 6.3, "DD-PBE0": 5.9, "HISS": 5.6, "HSE06, relaxed": 6.3}, "range_in_decades": 0.9, "H's_rate_over_D's": 2.1}, "250 °C": {"prefactor_THz": 1.6, "log10_of_the_rate_per_second": {"r²SCAN": 8.0, "HSE06": 7.8, "DD-PBE0": 7.6, "HISS": 7.3, "HSE06, relaxed": 7.8}, "range_in_decades": 0.7, "H's_rate_over_D's": 1.9}, "400 °C": {"prefactor_THz": 1.2, "log10_of_the_rate_per_second": {"r²SCAN": 8.8, "HSE06": 8.7, "DD-PBE0": 8.5, "HISS": 8.3, "HSE06, relaxed": 8.7}, "range_in_decades": 0.5, "H's_rate_over_D's": 1.8}}}, {"hop": "H₂ moves to another place", "saddles_on_the_way": 1, "H_moves_Å": [3.85, 4.18], "film's_change": {"furthest_move": "Zn by 0.14 Å"}, "saddle": {"its_unstable_mode_moves_most": "H", "hydrogen": [{"nearest_O_Å": 1.906, "other_H_Å": 0.753, "Bader_charge_e": 0.01}, {"nearest_O_Å": 2.154, "its_metals": "Zn at 2.19 Å (4 O)", "other_H_Å": 0.753, "Bader_charge_e": -0.04}], "atoms_within_3.5_Å_of_the_moving_H_xyz": "H 0.00 0.00 0.00; H -0.17 0.73 0.00; O -0.20 -1.92 -0.95; Zn -1.78 -1.28 -0.01; Zn 1.62 -1.69 -0.50; O -1.55 -0.81 1.89; Zn 1.63 1.69 -1.08; Zn -1.37 1.19 1.87; O 0.21 2.60 0.04; O 2.00 -0.11 -1.72; O -2.62 -0.27 -1.44; O 2.66 1.72 0.74; Ga 1.26 2.63 1.60; O 3.06 -1.24 0.79; O 0.19 1.82 2.88; Ga -0.49 -1.91 -2.80; Ga -0.39 -1.79 2.93", "imaginary_wavenumber_cm⁻¹": 209}, "end": {"hydrogen_is": "H₂", "hydrogen": [{"nearest_O_Å": 2.409, "other_H_Å": 0.747, "Bader_charge_e": -0.05}, {"nearest_O_Å": 2.392, "other_H_Å": 0.747, "Bader_charge_e": 0.04}]}, "end_over_the_start_eV": {"r²SCAN": 0.28, "HSE06": 0.3, "DD-PBE0": 0.3, "HISS": 0.3, "HSE06, relaxed": 0.31}, "barrier_eV": {"r²SCAN": 0.52, "HSE06": 0.53, "DD-PBE0": 0.52, "HISS": 0.51, "HSE06, relaxed": 0.53}, "barrier's_range_across_methods": {"eV": 0.02, "percent_of_their_mean": 4}, "zero-point_change_eV": 0.03, "rates": {"100 °C": {"prefactor_THz": 0.23, "log10_of_the_rate_per_second": {"r²SCAN": 4.3, "HSE06": 4.2, "DD-PBE0": 4.4, "HISS": 4.5, "HSE06, relaxed": 4.2}, "range_in_decades": 0.3, "H's_rate_over_D's": 1.3}, "250 °C": {"prefactor_THz": 0.26, "log10_of_the_rate_per_second": {"r²SCAN": 6.4, "HSE06": 6.3, "DD-PBE0": 6.4, "HISS": 6.5, "HSE06, relaxed": 6.3}, "range_in_decades": 0.2, "H's_rate_over_D's": 1.4}, "400 °C": {"prefactor_THz": 0.28, "log10_of_the_rate_per_second": {"r²SCAN": 7.5, "HSE06": 7.5, "DD-PBE0": 7.6, "HISS": 7.6, "HSE06, relaxed": 7.5}, "range_in_decades": 0.2, "H's_rate_over_D's": 1.4}}}, {"hop": "from H₂ to one H on metal and a hydroxyl", "saddles_on_the_way": 1, "H_moves_Å": [1.07, 2.07], "film's_change": {"furthest_move": "Zn by 0.91 Å", "move_over_0.5_Å": "1 Zn and 1 O", "bonds_broken": "1 Ga–O and 2 Zn–O", "bonds_made": "1 Zn–O"}, "saddle": {"its_unstable_mode_moves_most": "H", "hydrogen": [{"nearest_O_Å": 2.243, "its_metals": "Zn at 1.69 Å (4 O)", "other_H_Å": 1.004, "Bader_charge_e": -0.39}, {"nearest_O_Å": 1.243, "next_O_Å": 2.44, "between_those_O_Å": 2.77, "nearest_O's_metals": "Ga at 1.94 Å (4 O), Zn at 1.96 Å (4 O), Zn at 1.99 Å (4 O)", "other_H_Å": 1.004, "Bader_charge_e": 0.42}], "atoms_within_3.5_Å_of_the_moving_H_xyz": "H 0.00 0.00 0.00; H -0.04 0.97 -0.26; O -0.06 -1.22 0.24; Zn 1.45 1.63 0.15; Ga -0.43 -1.80 -1.57; O 2.42 -0.08 -0.24; Zn -1.75 -1.13 1.29; Zn 1.75 -1.59 0.91; O -2.57 -0.19 -0.21; O -0.61 -0.45 -2.77; O 0.04 2.61 1.68; O -1.34 -0.59 3.12; Zn -1.15 1.46 2.95", "imaginary_wavenumber_cm⁻¹": 721}, "end": {"hydrogen_is": "one H on metal and a hydroxyl", "hydrogen": [{"nearest_O_Å": 2.648, "its_metals": "Zn at 1.55 Å (3 O)", "other_H_Å": 1.674, "Bader_charge_e": -0.39}, {"nearest_O_Å": 0.993, "next_O_Å": 2.4, "between_those_O_Å": 2.74, "nearest_O's_metals": "Zn at 2.02 Å (4 O), Ga at 2.03 Å (4 O), Zn at 2.06 Å (5 O)", "other_H_Å": 1.674, "Bader_charge_e": 0.58}]}, "end_over_the_start_eV": {"r²SCAN": 0.51, "HSE06": 0.44, "DD-PBE0": 0.42, "HISS": 0.41, "HSE06, relaxed": 0.44}, "barrier_eV": {"r²SCAN": 0.72, "HSE06": 0.71, "DD-PBE0": 0.71, "HISS": 0.75, "HSE06, relaxed": 0.71}, "barrier's_range_across_methods": {"eV": 0.05, "percent_of_their_mean": 6}, "zero-point_change_eV": -0.01, "rates": {"100 °C": {"prefactor_THz": 8.1, "log10_of_the_rate_per_second": {"r²SCAN": 3.2, "HSE06": 3.3, "DD-PBE0": 3.4, "HISS": 2.7, "HSE06, relaxed": 3.3}, "range_in_decades": 0.6, "H's_rate_over_D's": 2.4}, "250 °C": {"prefactor_THz": 4.8, "log10_of_the_rate_per_second": {"r²SCAN": 5.8, "HSE06": 5.8, "DD-PBE0": 5.9, "HISS": 5.4, "HSE06, relaxed": 5.8}, "range_in_decades": 0.4, "H's_rate_over_D's": 2.2}, "400 °C": {"prefactor_THz": 3.4, "log10_of_the_rate_per_second": {"r²SCAN": 7.2, "HSE06": 7.2, "DD-PBE0": 7.2, "HISS": 6.9, "HSE06, relaxed": 7.2}, "range_in_decades": 0.3, "H's_rate_over_D's": 2.0}}}]}], "note_on_the_runs": "A run of rough relaxations has up to four, with the time of all and the steps of the longest.", "run_times": ["rough r²SCAN relaxations of a search, in our DFT code, 9 runs (164 atoms): 129 to 1,767 s each on 4 vCPUs (AMD EPYC, Intel Xeon).", "rough r²SCAN bands, with their saddles and descents, in our DFT code, 29 runs (164 atoms): 159 to 7,380 s each on 4 vCPUs (AMD EPYC, Intel Xeon).", "r²SCAN saddle search and single point, in our DFT code, 3 runs (164 atoms): 164 to 575 s each on 8 vCPUs (AMD EPYC, Intel Xeon).", "single points in HSE06, DD-PBE0, HISS, with the search for lower states, in our DFT code, 6 runs (164 atoms): 39 to 64 s each on one H100.", "HSE06 saddle search and single point, in our DFT code, 3 runs (164 atoms): 28 to 31 s each on one H100.", "r²SCAN relaxation and single point, in our DFT code, 3 runs (164 atoms): 252 to 819 s each on 8 vCPUs (AMD EPYC, Intel Xeon).", "HSE06 relaxation and single point, in our DFT code, 3 runs (164 atoms): 22 to 26 s each on one H100.", "the whole cell's rough r²SCAN force constants, by finite differences, in our DFT code, 4 runs (164 atoms): 163 to 197 s each on one H100."]}